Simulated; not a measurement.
{"formula": "Tl2Sn(PO4)2", "space_group": "P-3", "property": "Bader charges", "method": {"name": "r²SCAN, with Bader's analysis of the density", "program": "our DFT code", "known_error": "In our tests on over 100 crystals, our DFT code's and VASP's mean charges of an element differed by 0.01 e in the median, and by about 0.3 e at most, in perchlorates, where our DFT code's match a calculation with all the electrons."}, "notes": ["A Bader charge is not an oxidation state: in a salt it's usually smaller, and in an alloy it also counts how the atoms share the space.", "Our own script averages the atoms' charges, and gives any maximum of the density on a bond between two like atoms of a non-metal or metalloid to those atoms.", "The values leave out spin–orbit coupling.", "The remaining notes are on the crystal's structure and ground state.", "The gap in r²SCAN is typically 20 to 30% too narrow, by our tests.", "With spin–orbit coupling a gap in r²SCAN is usually too narrow, so it needn't be nearer the real one than the gap without."], "values": {"mean_charges_e": {"Tl": 0.82, "Sn": 2.75, "P": 3.88, "O": -1.52}, "mean_basin_volumes_Å3": {"Tl": 31.3, "Sn": 9.5, "P": 2.8, "O": 15.3}}, "structure": {"cell": {"a": 4.97, "c": 9.744}, "sites": [["Tl", "2d", "1/3", "2/3", 0.3586], ["Sn", "1a", 0, 0, 0], ["P", "2d", "1/3", "2/3", 0.8241], ["O", "2d", "1/3", "2/3", 0.6681], ["O", "6g", 0.0579, 0.3567, 0.876]], "relaxed_in": "r²SCAN", "starting_structure": "a guess, made by putting other elements into another crystal's structure, and relaxing or resizing it with learned potentials"}, "ground_state": {"method": "r²SCAN", "program": "our DFT code", "energy_above_hull_meV_per_atom": 0, "magnetic_order": "none"}, "notes_on_the_results": {"notes": ["The basins leave out 4% of the cell, where the density is under 0.001 electrons per bohr³."]}, "run_times": {"this_property": ["Our DFT code, r²SCAN single point with Bader charges (13 atoms, 243 k-points): 25 s on 4 vCPUs (Intel Xeon)."]}}